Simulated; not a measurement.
{"subject": "Segregation of Sb to the Σ3 (112)[1-10] symmetric tilt boundary of Mo (bcc)", "series": ["Guests at the Σ3 (112)[1-10] symmetric tilt boundary of Mo (bcc), in which the guest changes", "Sb at the grain boundaries of Mo (bcc), in which the boundary changes", "Sb at the Σ3 (112)[1-10] symmetric tilt boundary of bcc metals, in which the host changes"], "method": "Plane-wave PAW r²SCAN, at a cutoff of 450 eV, with no spin–orbit coupling, zero-point energy or entropy. The periodic cell has 120 sites and one guest for every 0.73 nm² of the boundary, 8.9 Å from its images. Its size is fixed, and its second boundary, whose atoms are held, is 12.9 Å away. The learned potential PET-MAD proposed forms at the boundary from 18 starts. r²SCAN relaxed 3 of those forms, mostly the likeliest to be lowest. The perfect crystal, in a cell of 128 sites, was searched likewise. The starts had the guest both on sites and in holes, and an atom that it replaces goes to the perfect crystal. A guest beside a vacancy wasn't tried, and a large one may lie lower there. Relaxations ran to 0.015 eV/Å, looser than the program's default, on 6 k-points with a Gaussian smearing of 0.25 eV. Each energy is a single point on 30 k-points, at a smearing of 0.15 eV, with a search for lower electronic states, extrapolated to no smearing. In those the program solves a few k-points and interpolates to the rest, which isn't its default, and the search's trials take a coarser mesh. The other cells' meshes are about as dense. The other methods are such single points on r²SCAN's lowest structures, scaled to their own volume of Mo: PBEsol (300 eV, lengths × 0.9932) and RPBE (300 eV, lengths × 1.008). Neighbours are an element's atoms up to 1.25 times as far as its nearest. A segregation energy is a form's energy less that of the guest's lowest form in the perfect crystal, so a negative one means that the boundary binds it. Whether the guest would dissolve or precipitate isn't tested.", "known_errors": "In our tests on 14 cases in metals, twice the area moved the lowest segregation energy by 0.04 eV on average (6% of the mean size, and at most 0.20 eV), and the change in the work of separation by 0.05 eV on average (5% of the mean size, and at most 0.39 eV). Harder searches on other potentials found a form over 0.05 eV lower, in the bulk or at the boundary, in none of 40 random cases, and on the faces in 1 of 40.", "lab_check": "This sort missed its lab check, of segregation energies in metals. Differences between guests' enthalpies in one metal were off by 0.43 eV, or 139% of their measured size. The median of three of our higher-energy boundaries stood for a polycrystal. Ours is the lowest site's energy at 0 K, while a measurement is made hot, and averages over many sites.", "clean_boundary": {"method": "r²SCAN", "crystal": "bcc", "sigma": 3, "disorientation_deg": 60.0, "energy_J_m2": 0.627, "excess_volume_A": 0.07, "work_of_separation_J_m2": 5.64, "roomiest_hole_radius_A": 1.95, "roomiest_hole_radius_in_the_bulk_A": 1.76, "repeat_in_coincidence_cells": 1, "found_by": "A search of 3,682 trials on interatomic potentials, ranked by the learned PET-MAD, varied the grains' slide, the boundary's number of atoms and its repeat, at the crystal's composition. r²SCAN relaxed the lowest candidates, and this is the lowest of those that ended soundly, or the simplest that ties with it."}, "in_the_perfect_crystal": [{"form": "in place of Mo", "r²SCAN": {"site_without_the_guest": {"neighbours": "14 Mo at a mean 2.91 Å", "Voronoi_volume_A3": 15.6}, "guest_to_neighbours_A": {"Mo": [2.79, 2.79, 2.79, 2.79, 2.8, 2.8, 2.8, 2.8, 3.15, 3.15, 3.15, 3.15, 3.15, 3.15]}, "guest_Voronoi_volume_A3": 16.5, "largest_move_of_the_host_A": 0.07, "guest_Bader_charge_e": -0.5}}], "at_the_boundary": [{"form": "in place of Mo, on the plane (the roomiest site)", "such_places_per_nm2": 8.22, "r²SCAN": {"site_without_the_guest": {"neighbours": "14 Mo at a mean 2.94 Å", "Voronoi_volume_A3": 16.2}, "guest_to_neighbours_A": {"Mo": [2.79, 2.79, 2.8, 2.83, 2.83, 2.83, 2.83, 2.84, 3.15, 3.15, 3.15, 3.15, 3.24, 3.25]}, "guest_Voronoi_volume_A3": 17.0, "largest_move_of_the_host_A": 0.12, "guest_Bader_charge_e": -0.51, "segregation_energy_eV": -0.32}}, {"form": "in place of Mo, 1.4 Å from the plane", "such_places_per_nm2": 16.45, "r²SCAN": {"site_without_the_guest": {"neighbours": "13 Mo at a mean 2.89 Å", "Voronoi_volume_A3": 15.9}, "guest_to_neighbours_A": {"Mo": [2.74, 2.77, 2.77, 2.79, 2.79, 2.84, 2.84, 2.84, 3.12, 3.14, 3.14, 3.16, 3.16]}, "guest_Voronoi_volume_A3": 16.8, "largest_move_of_the_host_A": 0.11, "guest_Bader_charge_e": -0.51, "segregation_energy_eV": -0.31}}, {"form": "in place of Mo, 2.6 Å from the plane (the tightest site)", "such_places_per_nm2": 16.45, "r²SCAN": {"site_without_the_guest": {"neighbours": "14 Mo at a mean 2.91 Å", "Voronoi_volume_A3": 15.6}, "guest_to_neighbours_A": {"Mo": [2.78, 2.78, 2.79, 2.79, 2.81, 2.81, 2.81, 2.81, 3.13, 3.13, 3.14, 3.14, 3.17, 3.19]}, "guest_Voronoi_volume_A3": 16.5, "largest_move_of_the_host_A": 0.09, "guest_Bader_charge_e": -0.51, "segregation_energy_eV": -0.03}}], "lowest_form": {"segregation_energy_eV": {"r²SCAN": -0.32, "PBEsol": -0.3, "RPBE": -0.31}, "agreement": "The methods agree on the sign. In r²SCAN, PBEsol and RPBE the boundary binds the guest. They span 0.02 eV, or 6% of the largest."}, "cohesion": {"method": "The cell is parted at the weakest cut that was found for the clean boundary (others may be as weak) by 13 Å of vacuum, with a dipole correction, and relaxed. The change in the work of separation is the guest's energy on the faces less that in its lowest form at the boundary (Rice and Wang's measure), so a positive one strengthens it and a negative one embrittles it. This is ideal brittle parting, with no plasticity, and it matters only as far as the guest gathers there. r²SCAN relaxed 2 of the potential's forms on the faces.", "lab_check": "This sort passed its lab check, of the sign of a guest's effect on cohesion in metals. Most of those measurements are loose, and the size of the change is unchecked.", "with_the_guest_in_its_lowest_form_on_or_just_under_either_face": {"form": "in place of Mo, 0.4 Å beyond the outermost plane of a face", "r²SCAN": {"site_without_the_guest": {"neighbours": "8 Mo at a mean 2.80 Å"}, "guest_off_that_site_A": 0.44, "guest_to_neighbours_A": {"Mo": [2.8, 2.86, 2.92, 2.92, 2.93, 3.14, 3.14, 3.44]}, "largest_move_of_the_host_A": 0.13, "guest_Bader_charge_e": -0.55, "change_in_work_function_eV": 0.04, "segregation_energy_eV": -3.25}, "change_in_work_of_separation_eV_per_guest": {"r²SCAN": -2.92, "PBEsol": -2.81, "RPBE": -2.77}, "at_this_coverage": {"r²SCAN": {"J_m2": -0.64, "percent_of_the_clean_work": -11.4}}, "agreement": "The methods agree on the sign. In r²SCAN, PBEsol and RPBE it lowers the work of separation of the boundary. They span 0.15 eV, or 5% of the largest."}, "with_the_guest_left_where_that_cut_finds_it": "the same form"}, "structure": {"about": "The lowest form at the boundary, relaxed in r²SCAN, in Å, from the guest outwards. The boundary is normal to z.", "cell": [[8.912, 0.0, 0.0], [4.456, 8.186, 0.0], [0.0, 0.0, 25.87]], "atoms": "Sb 0.00 0.00 0.00; Mo 0.00 -2.79 0.00; Mo 0.00 -0.85 -2.66; Mo 0.00 -0.85 2.66; Mo 0.00 2.83 0.00; Mo -2.26 0.99 1.39; Mo 2.26 0.99 1.39; Mo -2.26 1.00 -1.39; Mo 2.26 1.00 -1.39; Mo 2.23 -1.75 -1.36; Mo -2.23 -1.75 -1.36; Mo 2.23 -1.76 1.36; Mo -2.23 -1.76 1.36; Mo 0.00 1.88 2.64; Mo 0.00 1.89 -2.64; Mo 0.00 -3.59 -2.62; Mo 0.00 -3.59 2.62; Mo 4.46 0.05 0.00; Mo -2.23 0.08 -3.92; Mo -2.24 0.07 3.92; Mo 2.24 0.08 3.92; Mo 2.24 0.08 -3.92; Mo 2.22 3.71 1.36; Mo -2.22 3.71 1.36; Mo -2.22 3.72 -1.36; Mo 2.22 3.72 -1.36; Mo -4.45 -2.66 0.00; Mo -2.23 -2.65 -3.90; Mo 2.23 -2.65 -3.90; Mo -2.23 -2.65 3.90; Mo 2.23 -2.65 3.90; Mo -4.45 -0.85 -2.62; Mo -4.46 -0.85 2.62; Mo 4.45 2.77 0.00; Mo 0.00 0.98 5.20; Mo 0.00 0.99 -5.20; Mo -2.22 2.81 3.92; Mo 2.23 2.81 3.92; Mo -2.22 2.82 -3.92; Mo 2.23 2.82 -3.92; Mo 0.00 -1.74 -5.19; Mo 0.00 -1.75 5.19; Mo 4.46 1.88 2.62; Mo 4.46 1.89 -2.62; Mo -4.45 -3.56 -2.62; Mo -4.45 -3.56 2.62; Mo 0.00 3.71 5.18; Mo 0.00 3.71 -5.18; Mo -2.22 -0.84 6.48; Mo -2.22 -0.84 -6.48; Mo 2.23 -0.84 6.47; Mo 2.23 -0.84 -6.48; Mo 4.46 0.98 5.19; Mo 4.46 0.99 -5.19; Mo -4.45 -1.74 -5.19; Mo -4.45 -1.75 5.19; Mo -2.22 1.89 6.48; Mo -2.22 1.89 -6.48; Mo 2.23 1.89 6.48; Mo 2.23 1.89 -6.48; Mo -2.22 -3.56 -6.48; Mo -2.22 -3.56 6.48; Mo 2.23 -3.56 -6.48; Mo 2.23 -3.57 6.48; Mo 0.00 0.07 7.76; Mo 0.00 0.07 -7.77; Mo 4.46 3.71 5.18; Mo 4.46 3.71 -5.18; Mo 0.00 -2.66 -7.77; Mo 0.00 -2.66 7.77; Mo 0.00 2.80 7.76; Mo 0.00 2.80 -7.76; Mo 4.46 0.07 -7.76; Mo 4.46 0.07 7.76; Mo -4.45 -2.66 -7.76; Mo -4.45 -2.66 7.76; Mo -2.22 0.97 9.04; Mo -2.22 0.97 -9.04; Mo 2.23 0.97 9.04; Mo 2.23 0.97 -9.04; Mo 4.46 2.80 7.76; Mo 4.46 2.80 -7.76; Mo -2.22 -1.76 9.04; Mo -2.22 -1.75 -9.04; Mo 2.23 -1.76 9.04; Mo 2.23 -1.75 -9.04; Mo -2.22 3.70 9.04; Mo 2.23 3.70 9.04; Mo -2.22 3.70 -9.04; Mo 2.23 3.70 -9.04; Mo 0.01 -0.83 10.33; Mo 0.01 -0.83 -10.33; Mo 0.01 1.90 10.33; Mo 0.01 1.90 -10.33; Mo 0.01 -3.56 10.33; Mo 0.01 -3.56 -10.33; Mo -4.45 -0.83 10.33; Mo -4.45 -0.83 -10.33; Mo 4.46 1.90 10.33; Mo 4.46 1.90 -10.33; Mo -2.22 0.07 11.58; Mo -2.22 0.07 -11.58; Mo 2.24 0.07 11.58; Mo 2.24 0.07 -11.58; Mo -4.45 -3.56 10.33; Mo -4.45 -3.56 -10.33; Mo -2.22 -2.66 11.58; Mo -2.22 -2.66 -11.58; Mo 2.24 -2.66 11.58; Mo 2.24 -2.66 -11.58; Mo -2.22 2.80 11.58; Mo -2.22 2.80 -11.58; Mo 2.24 2.80 11.58; Mo 2.24 2.80 -11.58; Mo 0.01 1.00 12.93; Mo 0.01 -1.73 12.93; Mo 0.01 3.72 12.93; Mo 4.46 1.00 12.93; Mo -4.45 -1.73 12.93; Mo 4.46 3.72 12.93"}, "run_times": ["relaxations with the learned potential PET-MAD, which propose the guest's sites, 3 runs (120 to 128 atoms): 71 to 134 s each on 16 vCPUs (Intel Xeon).", "r²SCAN relaxation, 9 runs (120 to 129 atoms): 177 to 551 s each on 8 vCPUs (AMD EPYC, Intel Xeon).", "r²SCAN single point, with a search for lower electronic states, in the DFT code, 6 runs (120 to 128 atoms): 340 to 1,462 s each on 16 vCPUs (AMD EPYC, Intel Xeon).", "PBEsol stresses of the perfect crystal, for its lattice, in the DFT code (1 atoms): 5 s on 16 vCPUs (AMD EPYC).", "PBEsol single point, with a search for lower electronic states, in the DFT code, 3 runs (120 to 128 atoms): 144 to 283 s each on 16 vCPUs (AMD EPYC, Intel Xeon).", "RPBE stresses of the perfect crystal, for its lattice, in the DFT code (1 atoms): 4 s on 16 vCPUs (AMD EPYC).", "RPBE single point, with a search for lower electronic states, in the DFT code, 3 runs (120 to 128 atoms): 100 to 684 s each on 16 vCPUs (AMD EPYC, Intel Xeon).", "PBEsol single point, with a search for lower electronic states, in the DFT code, 2 runs (120 atoms): 27 to 50 s each on one H100.", "RPBE single point, with a search for lower electronic states, in the DFT code, 2 runs (120 atoms): 20 to 34 s each on one H100.", "r²SCAN relaxation, in which at least one calculation stopped for want of memory, 4 runs: 344 to 2,025 s each on 8 vCPUs (AMD EPYC, AMD EPYC 9755, Intel Xeon).", "r²SCAN relaxation, 3 runs (120 to 121 atoms): 177 to 931 s each on 16 vCPUs (AMD EPYC, Intel Xeon).", "r²SCAN relaxation (120 atoms): 28 s on one H100.", "r²SCAN single point, with a search for lower electronic states, in the DFT code (120 atoms): 69 s on one H200.", "r²SCAN single point, with a search for lower electronic states, in the DFT code, 2 runs (120 to 121 atoms): 73 to 101 s each on one H100.", "PBEsol single point, with a search for lower electronic states, in the DFT code (120 atoms): 33 s on one H200.", "RPBE single point, with a search for lower electronic states, in the DFT code (120 atoms): 29 s on one H200."]}